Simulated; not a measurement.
{"property": "nucleation of a metal on a surface: a small cluster, flat against heaped", "metal": "Bi", "atoms": 4, "substrate": "bare β-Si₃N₄(0001)", "series": ["Bi clusters on bare β-Si₃N₄(0001), by the number of atoms", "Clusters of 4 atoms on bare β-Si₃N₄(0001), by the metal", "Clusters of 4 Bi atoms, by the substrate"], "slab": "The slab was cut from the bulk crystal, with five atomic planes. Its lowest layers are held at the bulk's places, and their cut bonds are capped with H. Its top was annealed with the learned potential PET-MAD-S 1.6, and r²SCAN+rVV10 then chose among several forms. Its cell has 123 atoms. This is the cleaved face, whose threefold Si and twofold N atoms have states in the gap. The crystal's own narrow channels run straight through the slab, to its held back. So a structure in which the slab's atoms have moved far can count some of that gain as binding.", "method": "Plane-wave PAW DFT, with a dipole correction, a 2×2 k-mesh and 0.03 eV of Gaussian smearing, from which the energies are extrapolated to none. r²SCAN+rVV10 (cutoff 510 eV) chose the structures. PBEsol (510 eV) and rev-vdW-DF2 (510 eV) relaxed those again wherever they give a value, with no wider search. All are on r²SCAN+rVV10's lattice. HSE06+D3(BJ) (510 eV) gives single points on r²SCAN+rVV10's structures. In the DFT code each final energy had a search for lower electronic states with collinear spins, which doesn't try every magnetic order. There is no spin–orbit, zero-point or thermal term, and no vibrations were calculated. The free atom is in each method's lowest state, which needn't be the real atom's.", "search": "The learned potentials PET-MAD-S v1.6.0 and PET-OMat-S v1.0.0 (with D3) and a third one relaxed 450 random, grown and altered starts, and any that split or came within 4.3 Å of its periodic image was dropped. r²SCAN+rVV10 at 450 eV on a 1×1 k-mesh shifted off Γ began to relax 9 of their low structures, and went on with 2, of which 2 had the full settings. A potential also chose some of the relaxations' steps, but every structure here ends on DFT's own forces (at most 0.06 eV/Å, or 0.08 in the other relaxed methods).", "definitions": "A cluster is heaped if an atom sits on top of others, or stands over 1.2 Å above one and clearly further from the slab, so an upright one counts. Any other is called flat, and can be tilted, puckered or even three-dimensional. Either may be a saddle. One under which a bond of the slab has parted counts apart, as reacted. Reactions, alloying and defects weren't searched for. But for their difference, the energies are of the lower of flat and heaped, and a positive binding is a gain.", "known_errors": "This method missed our own marks against measurements. In r²SCAN+rVV10, dimers' binding on metals had a median error of 47% (0.09 eV; always guessing the measured median gives 34%), too strong in 6 of 14, with the right sign in 10 of 11 changes over 0.1 eV. Lone atoms' binding, nearly all on metals, had a median error of 26% (0.53 eV; always guessing the measured median gives 15%), too strong in 21 of 26, with the right sign in 48 of 62 changes over 0.1 eV. Whether the flat cluster of six is the lower gave the observed wetting in 50 of 59 pairs, and wrongly said 'wets' in 9 and 'does not wet' in 0, while guessing that metals alone are wetted gets 50. No nitride, silica or passivated face was among these. A search of twice the effort from another seed, on 25 random pairs of this sort, ended over 0.1 eV lower for 8 of 129 structures and as much higher for 1 (by at most 1.2 eV, or 11% of that one's binding against free atoms). It found 6 forms that the first hadn't, and missed 3. With a denser mesh (and a metal one layer thicker) or a wider sheet, the binding per atom of 12 clusters of four against free atoms moved by at most 0.09 eV (2%). Heaped less flat moved by at most 0.11 eV (10% of its mean size), but for one case whose new search missed the lowest heap, by 2.0 eV.", "energies_eV": {"heaped less flat, for the whole cluster (positive if flat is lower)": {"r²SCAN+rVV10": -0.64, "PBEsol": -0.6, "rev-vdW-DF2": -0.57, "HSE06+D3(BJ)": -0.63}, "binding per atom, against lone adatoms": {"r²SCAN+rVV10": 0.77, "PBEsol": 0.82, "rev-vdW-DF2": 0.75, "HSE06+D3(BJ)": 0.89}, "binding of the last atom, against a lone adatom": {"r²SCAN+rVV10": 0.83, "PBEsol": 0.96, "rev-vdW-DF2": 0.88}, "binding per atom, against free atoms": {"r²SCAN+rVV10": 3.6, "PBEsol": 3.89, "rev-vdW-DF2": 3.8, "HSE06+D3(BJ)": 3.93}, "binding against two clusters, of 2 and 2 atoms": {"r²SCAN+rVV10": 0.81, "PBEsol": 0.79, "rev-vdW-DF2": 0.72, "HSE06+D3(BJ)": 0.87}}, "agreement_on_the_sign": {"heaped less flat, for the whole cluster (positive if flat is lower)": "all 4 methods agree", "binding per atom, against lone adatoms": "all 4 methods agree"}, "structures_in_r²SCAN+rVV10": {"surface_cell_ang": [[13.16, 0.0], [-6.58, 11.4]], "flat": {"shape": "planar", "raised_atoms": 0, "distances_between_neighbours_ang": [3.18, 3.19, 3.78, 3.87], "each_atom's_nearest_in_the_slab_ang": ["N 2.17", "N 2.23", "N 2.24", "N 2.24"], "heights_over_the_clean_slab's_highest_atom_but_H_ang": [1.52, 1.58, 1.54, 1.54], "largest_move_of_a_slab_atom_but_H_ang": 0.43, "bader_charge_e": 1.81, "atoms'_Hirshfeld_moments_muB": [0.0, 0.0, 0.0, 0.0], "moment_of_the_cell_muB": 0.0, "highest_filled_and_lowest_empty_level_on_the_mesh_from_the_vacuum_eV": [-4.54, -3.05], "binding_within_the_cluster_lifted_off_and_frozen_eV": 3.68, "binding_of_that_frozen_cluster_to_the_slab_eV": 10.08, "distance_to_its_periodic_image_ang": 7.2, "atoms_from_its_middle_ang": ["Bi -1.04 0.65 -0.02", "Bi -0.40 -3.17 0.04", "Bi 2.19 -1.31 -0.01", "Bi -0.75 3.82 -0.01"], "nearest_slab_atoms_ang": ["N 0.07 0.83 -1.88", "N -1.60 -2.70 -1.78", "N 2.53 -2.54 -1.84", "N -1.67 4.76 -1.82", "Si 1.41 -3.82 -1.79", "Si 1.75 0.67 -1.79", "Si 1.41 3.78 -1.76", "Si -2.34 -1.16 -1.75", "Si -0.90 0.96 -3.26", "Si -1.20 3.90 -3.26", "Si 2.99 -1.67 -3.24", "Si -1.25 -3.66 -3.19"]}, "heaped": {"shape": "three-dimensional", "raised_atoms": 1, "distances_between_neighbours_ang": [3.02, 3.02, 3.02], "each_atom's_nearest_in_the_slab_ang": ["N 2.23", "N 4.05", "N 2.23", "N 2.23"], "heights_over_the_clean_slab's_highest_atom_but_H_ang": [1.48, 3.05, 1.48, 1.48], "largest_move_of_a_slab_atom_but_H_ang": 0.38, "bader_charge_e": 1.64, "atoms'_Hirshfeld_moments_muB": [0.0, 0.0, 0.0, 0.0], "moment_of_the_cell_muB": 0.0, "highest_filled_and_lowest_empty_level_on_the_mesh_from_the_vacuum_eV": [-5.26, -2.5], "binding_within_the_cluster_lifted_off_and_frozen_eV": 4.35, "binding_of_that_frozen_cluster_to_the_slab_eV": 10.04, "distance_to_its_periodic_image_ang": 9.2, "atoms_from_its_middle_ang": ["Bi -0.98 -2.39 -0.39", "Bi 0.00 0.00 1.17", "Bi 2.56 0.35 -0.39", "Bi -1.59 2.04 -0.39"], "nearest_slab_atoms_ang": ["N 2.13 -0.99 -2.12", "N -1.92 -1.35 -2.12", "N -0.21 2.34 -2.12", "Si 1.11 -2.34 -2.07", "Si -2.58 0.21 -2.07", "Si 1.48 2.13 -2.07", "Si 2.67 -0.20 -3.56", "Si -1.50 -2.21 -3.56", "Si -1.16 2.41 -3.56", "N 4.65 2.40 -2.09", "N -4.40 2.82 -2.09", "N -0.24 -5.22 -2.09"]}}, "states_in_HSE06+D3(BJ)": {"flat": {"moment_of_the_cell_muB": 0.0, "highest_filled_and_lowest_empty_level_on_the_mesh_from_the_vacuum_eV": [-4.7, -2.83]}, "heaped": {"moment_of_the_cell_muB": 0.0, "highest_filled_and_lowest_empty_level_on_the_mesh_from_the_vacuum_eV": [-5.6, -2.21]}, "clean slab": {"band_edges_from_the_vacuum_on_a_3x3_mesh_through_Gamma_eV": [-6.75, -3.02]}, "D3's_part_of_heaped_less_flat_which_can_jump_with_coordination_eV": 0.16}, "lone_adatom": {"binding_against_the_free_atom_eV": {"r²SCAN+rVV10": 2.83, "PBEsol": 3.08, "rev-vdW-DF2": 3.04, "HSE06+D3(BJ)": 3.04}, "in_r²SCAN+rVV10": {"each_atom's_nearest_in_the_slab_ang": ["N 2.28, N 2.44"], "heights_over_the_clean_slab's_highest_atom_but_H_ang": [1.07], "largest_move_of_a_slab_atom_but_H_ang": 0.38, "bader_charge_e": 0.99, "atoms'_Hirshfeld_moments_muB": [0.0], "moment_of_the_cell_muB": 1.0, "highest_filled_and_lowest_empty_level_on_the_mesh_from_the_vacuum_eV": [-5.02, -3.61]}}, "free_atom's_unpaired_electrons": {"r²SCAN+rVV10": 3.0, "PBEsol": 3.0, "rev-vdW-DF2": 3.0, "HSE06+D3(BJ)": 3.0}, "clean_slab_in_r²SCAN+rVV10": {"band_edges_from_the_vacuum_on_a_3x3_mesh_through_Gamma_eV": [-6.19, -3.34]}, "other_runs": "Those of the lone adatom, the clean slab and the other references are in this pair's record of two atoms, and each smaller cluster's in its own.", "run_times": ["relaxations with a learned potential, and not DFT, 5 runs (127 atoms): 2 to 24 s each on one shared H100.", "search for a cluster's structures on the learned potential PET-MAD-S v1.6.0 (127 atoms): 793 s on 8 vCPUs (AMD EPYC).", "search for a cluster's structures on the learned potential PET-OMat-S v1.0.0 (127 atoms): 800 s on 8 vCPUs (AMD EPYC).", "r²SCAN+rVV10 points of a first look at a cluster, in the DFT code, 3 runs (127 atoms): 11 to 15 s each on one H100.", "r²SCAN+rVV10 points of a first look at a cluster (first steps chosen on PET-MAD-S v1.6.0, corrected to them), in the DFT code, 2 runs (127 atoms): 21 to 26 s each on one H100.", "r²SCAN+rVV10 points of a first look at a cluster (first steps chosen on PET-OMat-S v1.0.0, corrected to them), in the DFT code, 4 runs (127 atoms): 18 to 20 s each on one H100.", "r²SCAN+rVV10 points that relax a cluster (first steps chosen on PET-MAD-S v1.6.0, corrected to them), in the DFT code (127 atoms): 15 s on one H100.", "r²SCAN+rVV10 points that relax a cluster, in the DFT code (127 atoms): 14 s on one H100.", "r²SCAN+rVV10 points that relax a cluster, with the search for lower states (first steps chosen on PET-MAD-S v1.6.0, corrected to them), in the DFT code (127 atoms): 26 s on one H100.", "r²SCAN+rVV10 points that relax a cluster, with the search for lower states, in the DFT code (127 atoms): 15 s on one H100.", "PBEsol points that relax a cluster, with the search for lower states (first steps chosen on PET-MAD-S v1.6.0, corrected to them), in the DFT code (127 atoms): 23 s on one H100.", "rev-vdW-DF2 points that relax a cluster, with the search for lower states (first steps chosen on PET-MAD-S v1.6.0, corrected to them), in the DFT code (127 atoms): 34 s on one H100.", "HSE06+D3(BJ) single point of a cluster on its slab, with the search for lower states, in the DFT code, 2 runs (127 atoms): 51 to 54 s each on one H100.", "r²SCAN+rVV10 single points of a cluster lifted off its slab, with the search for lower states, in the DFT code, 2 runs (4 atoms): 11 to 16 s each on one H100.", "PBEsol points that relax a cluster, with the search for lower states, in the DFT code (127 atoms): 15 s on one H100.", "rev-vdW-DF2 points that relax a cluster, with the search for lower states, in the DFT code (127 atoms): 16 s on one H100."]}